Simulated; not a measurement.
{"title": "Ordered monolayers of R–NH₂ (R = 1H,1H,2H,2H-perfluorodecyl) on bare Rh(111)", "method": "Plane-wave PAW DFT in VASP 6.6.1, at 0 K with no vibrations. rev-vdW-DF2 relaxed the structures, and r²SCAN+rVV10, optB88-vdW and BEEF-vdW are single points on those. The three vdW-DFs use VASP's recommended PAW datasets at 500 eV, and r²SCAN+rVV10 harder ones at 600 eV. The single points have real-space projectors, a dipole correction and on a metal a finer mesh of k-points than the relaxations. Smearing is Gaussian, of 0.15 eV on a metal and otherwise 0.03, and energies are extrapolated to none. At each density, rigid molecules with extended chains were packed from random starts, the learned potential PET-MAD-S with D3 relaxed and varied the best of those, and DFT relaxed the lowest few. The free molecule is the lowest of up to four conformers, with its chain extended.", "known_errors": "This kind of calculation missed our marks against measured monolayers, each of which was compared at its measured density, or else at the one with the lowest energy per molecule. For 33 layers the change of work function was off by 0.5 to 0.6 eV (69 to 87%, by the functional), mostly too negative, which is about as poor as guessing one value. Only 8 of those were measured from a clean face, and there rev-vdW-DF2 was off by 0.4 eV (56%). The tilts of 22 were off by 23° (109%), mostly too large. The thicknesses of 13 were off by 18%, and the densities of 18 by 19%, both mostly too small. The energies are unchecked. A second, harder search of 55 random layers found a packing over 0.1 eV lower for 3 of them, by up to 0.3 eV (16%). It moved their changes of work function, which depend strongly on the packing, by about 0.14 eV (12%) on average, and by up to 1.6 eV. Finer k-points moved 16 layers' energies by at most 0.02 eV (0.3% on average). The layer is a perfect crystal with at most three molecules in its cell, on a flat face. So small a cell can space the heads unevenly, which overstates a layer's crowding. A real layer has disordered chains, domains and pinholes, and may rebuild the face, as thiolates do on Cu, Ag and Au by binding adatoms. The search started from the stated form of the head, with acidic protons free to move, so another form may be lower. No barrier to forming the layer, or to its falling apart, was calculated. The energies leave out the entropy that a gas loses on binding, and any solvent, so they don't by themselves say which density forms. ", "face": {"name": "bare Rh(111)", "made": "The slab was cut from the bulk crystal, with 4 atomic layers. The lowest 2 are held at the bulk's places. It keeps the lattice constants of r²SCAN+rVV10, and was relaxed again in each layer's own cell.", "caveat": "In r²SCAN+rVV10 this slab is slightly lower with weak magnetic moments, which are probably an artefact of the functional."}, "molecule": {"formula": "C₁₀H₆F₁₇N", "smiles": "NCCC(F)(F)C(F)(F)C(F)(F)C(F)(F)C(F)(F)C(F)(F)C(F)(F)C(F)(F)F", "R": "1H,1H,2H,2H-perfluorodecyl"}, "equation": "R–NH₂ → RNH₂*", "notation": "* marks what is on the face, and a negative energy is downhill from the clean face and the gas. A tilt is from the face's normal, and the thickness runs from the clean face's highest atom to each molecule's highest, both other than H, and is averaged over the cell's molecules. The change of work function is that of the vacuum level over the face, against that under the slab.", "layers": [{"molecules_per_nm²": 3.22, "area_per_molecule_Å²": 31.1, "molecules_in_the_cell": 2, "k_points": "4×8", "energy_of_the_equation_per_molecule_eV": {"rev-vdW-DF2": -1.8, "r²SCAN+rVV10": -2.17, "optB88-vdW": -2.31, "BEEF-vdW": -1.56}, "energy_per_area_in_rev-vdW-DF2_eV_per_nm²": -5.8, "change_of_work_function_eV": {"rev-vdW-DF2": -1.07, "r²SCAN+rVV10": -1.06, "optB88-vdW": -1.06, "BEEF-vdW": -0.97}, "work_function_of_the_clean_slab_eV": {"rev-vdW-DF2": 5.45, "r²SCAN+rVV10": 5.24, "optB88-vdW": 5.46, "BEEF-vdW": 5.36}, "tilt_of_each_tail_degrees": [41, 40], "thickness_Å": 13.0, "gauche_bonds_within_the_cell's_tails": 0, "each_molecule's_bonds_to_the_face_Å": ["N–Rh 2.14", "N–Rh 2.15"], "packings_relaxed_with_the_potential": 80, "DFT's_other_packings_above_it_eV_per_molecule": [0.04, 0.08]}, {"molecules_per_nm²": 2.68, "area_per_molecule_Å²": 37.3, "molecules_in_the_cell": 1, "k_points": "6×8", "energy_of_the_equation_per_molecule_eV": {"rev-vdW-DF2": -1.91, "r²SCAN+rVV10": -2.25, "optB88-vdW": -2.39, "BEEF-vdW": -1.66}, "energy_per_area_in_rev-vdW-DF2_eV_per_nm²": -5.1, "change_of_work_function_eV": {"rev-vdW-DF2": -1.42, "r²SCAN+rVV10": -1.42, "optB88-vdW": -1.41, "BEEF-vdW": -1.32}, "work_function_of_the_clean_slab_eV": {"rev-vdW-DF2": 5.45, "r²SCAN+rVV10": 5.24, "optB88-vdW": 5.46, "BEEF-vdW": 5.36}, "tilt_of_each_tail_degrees": [50], "thickness_Å": 11.5, "gauche_bonds_within_the_cell's_tails": 0, "each_molecule's_bonds_to_the_face_Å": ["N–Rh 2.15"], "packings_relaxed_with_the_potential": 71, "DFT's_other_packings_above_it_eV_per_molecule": [0.02, 0.06]}, {"molecules_per_nm²": 2.3, "area_per_molecule_Å²": 43.5, "molecules_in_the_cell": 1, "k_points": "7×7", "energy_of_the_equation_per_molecule_eV": {"rev-vdW-DF2": -1.9, "r²SCAN+rVV10": -2.28, "optB88-vdW": -2.36, "BEEF-vdW": -1.59}, "energy_per_area_in_rev-vdW-DF2_eV_per_nm²": -4.4, "change_of_work_function_eV": {"rev-vdW-DF2": -1.22, "r²SCAN+rVV10": -1.22, "optB88-vdW": -1.23, "BEEF-vdW": -1.12}, "work_function_of_the_clean_slab_eV": {"rev-vdW-DF2": 5.46, "r²SCAN+rVV10": 5.24, "optB88-vdW": 5.47, "BEEF-vdW": 5.36}, "tilt_of_each_tail_degrees": [57], "thickness_Å": 10.1, "gauche_bonds_within_the_cell's_tails": 0, "each_molecule's_bonds_to_the_face_Å": ["N–Rh 2.15"], "packings_relaxed_with_the_potential": 60, "DFT's_other_packings_above_it_eV_per_molecule": [0.03, 0.1]}], "between_the_densities": {"molecules_per_nm²_with_the_lowest_energy_per_molecule": {"rev-vdW-DF2": 2.68, "r²SCAN+rVV10": 2.3, "optB88-vdW": 2.68, "BEEF-vdW": 2.68}, "one_density_is_within_0.05_eV_of_the_lowest_in_every_method": true, "energy_of_each_added_molecule_eV": {"from 2.30 to 2.68 per nm²": {"rev-vdW-DF2": -1.9, "r²SCAN+rVV10": -2.1, "optB88-vdW": -2.6, "BEEF-vdW": -2.1}, "from 2.68 to 3.22 per nm²": {"rev-vdW-DF2": -1.2, "r²SCAN+rVV10": -1.8, "optB88-vdW": -1.9, "BEEF-vdW": -1.0}}, "note": "An added molecule's energy is a small difference between two layers, which magnifies their errors several times."}, "structure_of_one_layer": {"molecules_per_nm²": 3.22, "cell_Å": [[-9.375, 6.959, 0.0], [-2.679, -4.639, 0.0], [0.0, 0.0, 42.0]], "atoms_Å": ["Rh -8.04 1.55 1.00 held", "Rh -6.70 0.77 3.19 held", "Rh -5.35 -0.01 5.39", "Rh -4.02 -0.80 7.65", "Rh -10.71 1.55 1.00 held", "Rh -9.37 0.77 3.19 held", "Rh -8.03 0.01 5.38", "Rh -6.70 -0.79 7.53", "Rh -6.70 3.87 1.00 held", "Rh -5.36 3.09 3.19 held", "Rh -4.02 2.32 5.35", "Rh -2.68 1.54 7.52", "Rh -9.37 3.87 1.00 held", "Rh -8.04 3.09 3.19 held", "Rh -6.69 2.32 5.37", "Rh -5.34 1.55 7.53", "Rh -2.68 -3.09 1.00 held", "Rh -10.71 3.09 3.19 held", "Rh -9.36 2.32 5.37", "Rh -8.05 1.55 7.63", "Rh -2.68 1.55 1.00 held", "Rh -1.34 0.77 3.19 held", "Rh 0.00 0.00 5.34", "Rh -10.73 1.54 7.52", "Rh -1.34 -0.77 1.00 held", "Rh -9.37 5.41 3.19 held", "Rh -8.03 4.64 5.35", "Rh -6.69 3.87 7.52", "Rh -4.02 -0.77 1.00 held", "Rh -2.68 -1.55 3.19 held", "Rh -1.34 -2.32 5.35", "Rh -9.38 3.88 7.52", "Rh -6.70 -0.77 1.00 held", "Rh -5.36 -1.55 3.19 held", "Rh -4.02 -2.32 5.37", "Rh -2.66 -3.11 7.52", "Rh -5.36 1.55 1.00 held", "Rh -4.02 0.77 3.19 held", "Rh -2.68 -0.00 5.37", "Rh -1.31 -0.78 7.52", "N -7.90 1.77 9.76", "C -8.62 0.91 10.73", "C -10.02 1.44 11.05", "C -10.53 0.72 12.28", "F -9.60 0.79 13.29", "F -10.70 -0.64 11.99", "C -11.88 1.23 12.88", "F -11.85 2.60 12.91", "F -12.89 0.85 12.04", "C -12.16 0.71 14.34", "F -12.03 -0.65 14.33", "F -11.21 1.25 15.17", "C -13.55 1.08 14.95", "F -13.66 2.44 14.97", "F -14.53 0.56 14.15", "C -13.77 0.53 16.42", "F -12.77 1.00 17.22", "F -13.71 -0.83 16.38", "C -15.14 0.94 17.07", "F -16.15 0.46 16.29", "F -15.22 2.30 17.11", "C -15.35 0.41 18.53", "F -15.27 -0.96 18.53", "F -14.37 0.91 19.34", "C -16.72 0.79 19.19", "F -17.75 0.29 18.48", "F -16.75 0.26 20.43", "F -16.85 2.13 19.28", "H -6.88 1.65 9.87", "H -8.09 2.77 9.95", "H -8.02 0.86 11.65", "H -8.67 -0.10 10.29", "H -9.98 2.52 11.28", "H -10.72 1.29 10.21", "N -3.68 -0.83 9.77", "C -4.12 -1.90 10.69", "C -5.55 -1.64 11.18", "C -5.85 -2.46 12.42", "F -4.89 -2.25 13.37", "F -5.83 -3.82 12.13", "C -7.23 -2.14 13.07", "F -7.30 -0.78 13.22", "F -8.21 -2.52 12.17", "C -7.52 -2.81 14.45", "F -7.50 -4.17 14.28", "F -6.53 -2.46 15.32", "C -8.89 -2.40 15.11", "F -8.91 -1.04 15.24", "F -9.91 -2.78 14.28", "C -9.14 -3.02 16.54", "F -8.14 -2.60 17.36", "F -9.10 -4.38 16.44", "C -10.51 -2.61 17.19", "F -11.52 -3.09 16.40", "F -10.59 -1.25 17.22", "C -10.73 -3.14 18.65", "F -10.66 -4.50 18.64", "F -9.75 -2.64 19.46", "C -12.10 -2.75 19.29", "F -13.13 -3.24 18.57", "F -12.15 -3.27 20.53", "F -12.22 -1.40 19.38", "H -2.64 -0.81 9.76", "H -3.97 0.09 10.12", "H -3.44 -1.94 11.56", "H -4.06 -2.86 10.15", "H -5.66 -0.58 11.46", "H -6.29 -1.86 10.38"]}, "run_times": ["rev-vdW-DF2 relaxation of a molecule in VASP, with the learned potential PET-MAD-S choosing the steps, 2 runs (34 atoms): 573 to 950 s each on 32 vCPUs (AMD EPYC, Intel Xeon).", "single points of a molecule in VASP, in rev-vdW-DF2, optB88-vdW, BEEF-vdW (34 atoms): 1,063 s on 32 vCPUs (AMD EPYC).", "single points of a molecule in VASP, in r²SCAN+rVV10 (34 atoms): 461 s on 32 vCPUs (AMD EPYC).", "search over packings with the learned potential PET-MAD-S and D3 (108 atoms): 759 s on 32 vCPUs (AMD EPYC).", "rev-vdW-DF2 relaxation in VASP, with the learned potential PET-MAD-S choosing the steps, 9 runs (58 to 108 atoms): 2,327 to 16,178 s each on 32 vCPUs (AMD EPYC).", "rev-vdW-DF2 relaxation in VASP, with the learned potential PET-MAD-S choosing the steps, 7 runs (24 to 40 atoms): 894 to 3,642 s each on 16 vCPUs (AMD EPYC, Intel Xeon).", "single points in VASP, in rev-vdW-DF2, optB88-vdW, BEEF-vdW, 4 runs (58 to 108 atoms): 4,388 to 14,945 s each on 32 vCPUs (AMD EPYC, Intel Xeon).", "single points in VASP, in rev-vdW-DF2, optB88-vdW, BEEF-vdW, 4 runs (24 to 40 atoms): 5,047 to 8,014 s each on 16 vCPUs (AMD EPYC, Intel Xeon).", "single points in VASP, with no result as it ran out of memory: 6,014 s on 32 vCPUs (AMD EPYC).", "single points in VASP, in r²SCAN+rVV10 (108 atoms): 24,747 s on 60 vCPUs (Intel Xeon).", "single points in VASP, in rev-vdW-DF2, with spin, 3 runs (58 to 108 atoms): 1,505 to 3,506 s each on 32 vCPUs (AMD EPYC).", "single points in VASP, in r²SCAN+rVV10, 5 runs (24 to 62 atoms): 6,478 to 13,411 s each on 32 vCPUs (AMD EPYC, Intel Xeon).", "search over packings with the learned potential PET-MAD-S and D3, 2 runs (58 to 62 atoms): 302 to 346 s each on 16 vCPUs (AMD EPYC)."]}